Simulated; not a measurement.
{"formula": "VAt2Cl", "space_group": "Cmcm", "property": "band gap", "method": {"name": "HSE06, without phonons or spin–orbit coupling", "program": "dft", "known_error": "In our tests on 44 magnetic insulators of 3d metals, HSE06 missed the measured gap, mostly an edge of absorption, by 0.7 eV on average, and was usually too wide."}, "notes": ["HSE06 can hold up moments and open a false gap in a compound that is really a metal, as many with one d electron or a mixed valence are.", "HSE06 with spin–orbit coupling isn't set up here for magnets.", "Spin–orbit coupling, which is left out, may change this gap.", "Coordinates of k are in the reciprocal axes of the conventional cell.", "The remaining notes are on the crystal's structure and ground state.", "Nearly all the compounds of At from which the hull is built are copies of like elements' compounds, so a missing competing phase is likelier than usual.", "Spin–orbit coupling, left out unless a result names it, is strong in At. In our r²SCAN tests it raised four astatides' formation energies by 0.2 eV per At atom, lowered KAtF₄'s by as much, and narrowed the astatides' gaps by up to 0.9 eV.", "r²SCAN+rVV10 can give a metal moments that are too large, or that the real one lacks, and can choose the wrong order."], "values": {"band_gap_eV": 0.78, "gap_type": "direct", "valence_top_at": "zone-boundary point k = (1, 0, 0)", "conduction_bottom_at": "zone-boundary point k = (1, 0, 0)", "least_direct_gap_eV": 0.78, "band_gap_with_spin_orbit_eV": null}, "structure": {"cell": {"a": 13.133, "b": 6.363, "c": 6.317}, "sites": [["V", "4a", 0, 0, 0], ["At", "8g", 0.1515, 0.2037, 0.25], ["Cl", "4c", 0, 0.7221, 0.25]], "relaxed_in": "r²SCAN+rVV10", "starting_structure": "a guess, made by putting other elements into another crystal's structure, with its cell estimated from like compounds, by learned potentials and a fit to DFT's volumes"}, "ground_state": {"method": "r²SCAN+rVV10", "program": "dft", "energy_above_hull_meV_per_atom": 42, "band_gap_eV": 0.0, "band_gap_with_spin_orbit_eV": 0.0, "magnetic_order": "ferromagnetic"}, "notes_on_the_results": {"notes": ["Both edges belong to the majority spin.", "The structure was relaxed as a metal's, since r²SCAN+rVV10 leaves it no gap."]}, "run_times": {"this_property": ["HSE06 single point with band energies, 2 runs (8 atoms, 72 k-points, spin-polarised): 3.1 min (bands at 15 k-points) and 4.6 min (bands at 5 k-points) on 16 vCPUs (Intel Xeon).", "HSE06 single point with band energies (8 atoms, 72 k-points, bands at 15 k-points, spin-polarised): 1.7 min on 32 vCPUs (Intel Xeon).", "PBEsol+U single point, 5 runs (8 atoms, 3×3×3 k-mesh, spin-polarised): 15 to 90 s each on 4 vCPUs (Intel Xeon), summing to 2.8 min.", "PBEsol+U search for the lowest filling of the orbitals (8 atoms, 3×3×3 k-mesh, spin-polarised, light settings): 3.2 min on 4 vCPUs (Intel Xeon).", "Together these used 3.4 vCPU-hours."]}}